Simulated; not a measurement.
{"formula": "Gd5Y11O24", "space_group": "P1", "property": "band gap", "method": {"name": "HSE06, without phonons or spin–orbit coupling", "program": "dft"}, "notes": ["The least direct gap is taken within one spin.", "HSE06's band edges were sought on its k-mesh, at points where the ground state's bands lie at or near their edges, and where its own levels pointed to a narrower gap. So a place that symmetry doesn't fix is usually taken from those bands, and is only rough.", "HSE06 with spin–orbit coupling isn't set up here for magnets.", "Coordinates of k are in the reciprocal axes of the conventional cell.", "The remaining notes are on the crystal's structure and ground state.", "r²SCAN can choose the wrong magnetic order, or give one to a crystal that really has none."], "caution": "The crystal's structure or ground state is in some doubt; see the notes after the results.", "structure": {"cell": {"a": 9.228, "b": 9.244, "c": 9.245, "alpha": 109.54, "beta": 109.39, "gamma": 109.44}, "sites": [["Gd", "1a", 0, 0, 0], ["Gd", "1a", 0.0315, 0.749, 0.2183], ["Gd", "1a", 0.3143, 0.7803, 0.0315], ["Gd", "1a", 0.7489, 0.2802, 0.9668], ["Gd", "1a", 0.8125, 0.7807, 0.5308], ["Y", "1a", 0.0319, 0.2493, 0.716], ["Y", "1a", 0.065, 0.5633, 0.5007], ["Y", "1a", 0.2503, 0.2829, 0.4686], ["Y", "1a", 0.2818, 0.0312, 0.7486], ["Y", "1a", 0.283, 0.5313, 0.2512], ["Y", "1a", 0.4971, 0.4965, 0.9981], ["Y", "1a", 0.5307, 0.8125, 0.7818], ["Y", "1a", 0.5318, 0.3134, 0.2823], ["Y", "1a", 0.5645, 0.0647, 0.4996], ["Y", "1a", 0.7793, 0.5295, 0.7479], ["Y", "1a", 0.782, 0.032, 0.2505], ["O", "1a", 0.011, 0.3024, 0.4891], ["O", "1a", 0.0134, 0.488, 0.2212], ["O", "1a", 0.0224, 0.0033, 0.2646], ["O", "1a", 0.0449, 0.8022, 0.4822], ["O", "1a", 0.0487, 0.7673, 0.9748], ["O", "1a", 0.055, 0.0452, 0.7913], ["O", "1a", 0.2385, 0.4962, 0.9794], ["O", "1a", 0.2532, 0.2635, 0.2114], ["O", "1a", 0.2717, 0.7927, 0.7793], ["O", "1a", 0.2926, 0.2701, 0.7174], ["O", "1a", 0.3157, 0.8015, 0.2938], ["O", "1a", 0.3243, 0.5628, 0.5211], ["O", "1a", 0.5089, 0.0179, 0.7049], ["O", "1a", 0.5105, 0.2914, 0.5208], ["O", "1a", 0.5167, 0.2577, 0.0189], ["O", "1a", 0.5449, 0.0649, 0.2408], ["O", "1a", 0.5501, 0.5704, 0.2779], ["O", "1a", 0.5549, 0.7594, 0.0105], ["O", "1a", 0.7365, 0.7567, 0.7376], ["O", "1a", 0.7474, 0.5405, 0.9865], ["O", "1a", 0.7709, 0.9916, 0.4775], ["O", "1a", 0.7888, 0.0697, 0.0213], ["O", "1a", 0.8123, 0.5172, 0.5094], ["O", "1a", 0.8236, 0.3031, 0.7574]], "relaxed_in": "r²SCAN", "starting_structure": "a guess, made by putting other elements into another crystal's structure, and relaxing or resizing it with learned potentials"}, "values": {"band_gap_eV": 5.43, "gap_type": "between opposite spins", "valence_top_at": "near k = (−0.2, 0.21, 0.21)", "conduction_bottom_at": "Γ", "least_direct_gap_eV": 5.48, "least_direct_gap_at": "Γ", "band_gap_with_spin_orbit_eV": null}, "ground_state": {"method": "r²SCAN", "program": "dft", "energy_above_hull_meV_per_atom": 1, "band_gap_eV": 4.3, "magnetic_order": "ferrimagnetic", "kind_of_order_is_decided_in_this_method": false}, "notes_on_the_results": {"notes": ["The valence top is in the majority spin, and the conduction bottom in the other.", "At their nearest, the two edges' k-points lie 0.24 Å⁻¹ apart.", "The remaining notes are on the crystal's structure and ground state.", "The magnetic order is undecided, since the lowest states are too close to rank with confidence.", "The gap depends on the order: in r²SCAN and on the same k-points, another state, with opposed spins and no net moment, has a gap that is 0.05 eV wider."], "on_the_method": {"known_error": "In our tests on crystals other than halides to which it gave 4 to 6 eV, HSE06 missed 14 measured band gaps by 0.4 eV on average, nearly always too narrow, and 28 edges of absorption by as much, either way."}}, "run_times": {"this_property": ["HSE06 single point with band energies (40 atoms, 2×2×2 k-mesh, bands at 1 k-point, spin-polarised): 76 s on 32 vCPUs (AMD EPYC)."]}}